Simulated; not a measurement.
{"material": "I4/mmm Ca₄P₂O(001) on Pnma PbCl₂(100)", "family": "junctions of semiconductors and insulators", "design": {"substrate": "PbCl2", "film": "Ca4P2O", "fit": 1}, "method": "One abrupt interface between two stoichiometric slabs in vacuum, at 0 K, with the film strained to the substrate. Indices are on the axes of each space group's standard setting. Each crystal was relaxed beforehand in r²SCAN+rVV10 in VASP. The learned potential PET-MAD ranked its faces and endings, and with D3 chose the arrangement, and but for magnetic metals and some other magnets set the film's thinning and inner displacements and each slab's far face, which DFT holds as they are. r²SCAN+rVV10 in our DFT code (PAW, 480 eV, dipole correction) relaxed up to 6 Å on each side of the interface, and the same atoms of each slab alone, for up to three pairs of endings. The values are those of the pair with the highest work of separation less the cost of its two cuts, which is the potential's less what the bare slabs gain in DFT. Band edges are those of the unstrained bulk crystals in HSE06, plus any spin–orbit shift, lined up by the atoms' potentials in each slab's middle, and followed to the interface along any field there. The spin–orbit shifts of PbCl₂ are HSE06's own, on that build. They're how far the whole zone's edges move, against the mean potential, when the coupling is turned on.", "check_against_measurements": {"summary": "The valence offsets were compared with published measurements on 103 pairs, whatever face was measured, and the conduction offsets on 40, many of them derived from measured gaps. They were 0.91 and 0.93 eV off (root mean square). Half of the valence offsets were within 0.38 eV, but 19 missed by over 1 eV, and the worst by 3.9 eV. Sorted afterwards, those with a face that is said to be made neutral by a partly filled plane, or with a warning of a field, did no better than predicting no change, and those with a gap of over 6 eV were about 1.2 eV off. The work and the dipole are unchecked. About a fifth of the library was added after this comparison: most of its magnets, ordered alloys and semimetals, every crystal of over 24 atoms, and those with Pr, Nd or a noble gas.", "properties": {"valence offset": {"bar": "missed, with a mean error in a change of 0.92 eV, against a bar of 0.35 and 1.76 for predicting no change", "least_change_taken_as_resolved": "0.95 eV"}, "conduction offset": {"bar": "missed, with a mean error in a change of 0.70 eV, against a bar of 0.35 and 1.42 for predicting no change", "least_change_taken_as_resolved": "0.95 eV"}}}, "known_limit": "Our DFT code often warns that a k-mesh, which is shifted off Γ, lacks the crystal's symmetry. For 107 bulk crystals with that warning, the HSE06 gaps were within 0.1 eV of VASP's. Its effect on the slabs is untested.", "warnings": ["Nothing tests how far the two crystals would react in time, or whether this interface could be grown. Other faces, endings or oxygen contents can give very different values."], "caution": "Some of these results are doubtful; see the notes after them.", "substrate": {"formula": "PbCl2", "space_group": "Pnma", "lattice_lengths_A": [7.567, 4.524, 9.055], "face": "(100)", "cells_in_the_ending": 1, "outer_planes_before_relaxing": "Cl, Cl at 1.2 Å, Pb₂ at 2.1 Å, Cl at 2.9 Å", "on_the_relaxed_bare_face": "each element's outermost atom lies at a depth of 0.0 Å for Cl and 1.6 Å for Pb", "hse06_gap_eV": 4.14, "r2scan_rvv10_gap_without_spin_orbit_coupling_eV": 4.26, "spin_orbit_coupling_included": true, "bare_ionisation_energy_eV": 8.34, "bare_electron_affinity_eV": 4.2}, "film": {"formula": "Ca4P2O", "space_group": "I4/mmm", "lattice_lengths_A": [4.483, 4.483, 15.008], "face": "(001)", "cells_in_the_ending": 1, "outer_planes_before_relaxing": "Ca, P at 0.6 Å, Ca₂O at 2.6 Å", "on_the_relaxed_bare_face": "each element's outermost atom lies at a depth of 0.0 Å for Ca, 0.4 Å for P and 2.5 Å for O", "note": "The lattice lengths are the unstrained crystal's, and the bare levels the strained film's.", "hse06_gap_eV": 2.04, "r2scan_rvv10_gap_without_spin_orbit_coupling_eV": 1.58, "spin_orbit_coupling_included": false, "bare_ionisation_energy_eV": 4.01, "bare_electron_affinity_eV": 1.98}, "fit": "2 cells of Ca₄P₂O(001) on 1 of PbCl₂(100), with [010] along [010], in 41.0 Å² and 72 atoms; the film is strained by +1.0% and +0.9% in the plane and −0.3% along its normal", "values": {"valence_offset_eV": null, "conduction_offset_eV": null, "work_of_separation_J_per_m2": null, "shortest_distance_across_A": null, "interface_dipole_eV": null, "alignment": null}, "standard_errors": {}, "definitions": {"valence_offset_eV": "The film's valence edge less the substrate's.", "conduction_offset_eV": "The film's conduction edge less the substrate's.", "work_of_separation_J_per_m2": "The energy to part the interface into two relaxed slabs, with the film still strained.", "shortest_distance_across_A": "The shortest distance between an atom of the substrate and one of the film.", "interface_dipole_eV": "How far joining raises the film's levels against the substrate's, from where a common vacuum level puts them."}, "search": ["PbCl₂ ends, before relaxing and in one cell of its face, in Cl, Cl at 1.2 Å, Pb₂ at 2.1 Å, Cl at 2.9 Å", "Ca₄P₂O ends, before relaxing and in one cell of its face, in Ca, P at 0.6 Å, Ca₂O at 2.6 Å"], "other_endings": [], "bonding": null, "structure": {"cell_A": [[4.524, 0.0, 0.0], [0.0, 9.055, 0.0], [0.0, 0.0, 56.0]], "symbols": "Cl Cl Pb Pb Cl Cl Cl Cl Pb Pb Cl Cl Cl Cl Pb Pb Cl Cl Cl Cl Pb Pb Cl Cl Cl Cl Pb Pb Cl Cl Ca P Ca Ca O P Ca Ca P Ca Ca O P Ca Ca P Ca Ca O P Ca Ca P Ca Ca O P Ca Ca P Ca Ca O P Ca Ca P Ca Ca O P Ca", "substrate_atoms": 30, "positions_from_the_learned_potential_A": [[3.4, 5.97, 7.5], [1.14, 8.73, 8.35], [1.15, 5.9, 9.17], [3.39, 0.97, 9.63], [3.39, 3.81, 10.15], [3.39, 7.61, 11.11], [1.13, 1.46, 11.52], [1.13, 5.22, 12.4], [1.13, 8.18, 13.11], [3.39, 3.65, 13.29], [3.39, 0.68, 14.02], [3.39, 6.0, 14.93], [1.13, 3.06, 15.26], [1.13, 8.38, 16.17], [1.13, 5.4, 16.9], [3.39, 0.88, 17.08], [3.39, 3.85, 17.8], [3.39, 7.59, 18.72], [1.13, 1.47, 19.04], [1.13, 5.21, 19.96], [1.13, 8.18, 20.68], [3.38, 3.59, 20.65], [3.39, 0.67, 21.57], [3.43, 5.89, 22.5], [1.15, 3.03, 22.91], [1.1, 8.3, 23.82], [1.22, 5.47, 24.34], [3.2, 1.36, 24.59], [3.46, 4.11, 25.72], [0.92, 1.41, 26.32], [0.59, 4.0, 48.5], [2.84, 1.73, 48.05], [2.85, 3.99, 46.0], [0.58, 1.73, 46.0], [0.59, 3.99, 46.05], [2.85, 1.73, 43.96], [0.59, 8.52, 43.4], [2.85, 1.73, 41.1], [0.59, 3.99, 40.54], [0.59, 1.73, 38.51], [2.85, 3.99, 38.51], [2.85, 1.73, 38.51], [0.59, 3.99, 36.48], [2.85, 1.73, 35.91], [0.59, 3.99, 33.61], [2.85, 1.73, 33.05], [2.83, 4.02, 30.96], [0.59, 1.73, 31.06], [0.57, 3.99, 31.02], [2.9, 1.74, 29.09], [0.64, 8.56, 28.48], [0.59, 8.53, 48.5], [2.84, 6.25, 48.05], [2.85, 8.52, 46.0], [0.58, 6.26, 46.0], [0.59, 8.52, 46.05], [2.85, 6.26, 43.96], [0.59, 3.99, 43.4], [2.85, 6.26, 41.1], [0.59, 8.52, 40.54], [0.59, 6.26, 38.51], [2.85, 8.52, 38.51], [2.85, 6.26, 38.51], [0.59, 8.52, 36.48], [2.85, 6.26, 35.91], [0.59, 8.52, 33.61], [2.85, 6.26, 33.05], [2.86, 8.51, 31.01], [0.58, 6.24, 30.93], [0.6, 8.52, 31.01], [2.8, 6.32, 28.91], [0.47, 3.79, 28.35]], "relaxed_positions_A": [[3.4, 5.97, 7.5], [1.14, 8.73, 8.35], [1.15, 5.9, 9.17], [3.39, 0.97, 9.63], [3.39, 3.81, 10.15], [3.39, 7.61, 11.11], [1.13, 1.46, 11.52], [1.13, 5.22, 12.4], [1.13, 8.18, 13.11], [3.39, 3.65, 13.29], [3.39, 0.68, 14.02], [3.39, 6.0, 14.93], [1.13, 3.06, 15.26], [1.13, 8.38, 16.17], [1.13, 5.4, 16.9], [3.39, 0.88, 17.08], [3.39, 3.85, 17.8], [3.39, 7.59, 18.72], [1.13, 1.47, 19.04], [1.13, 5.21, 19.96], [1.13, 8.18, 20.68], [3.39, 3.63, 20.83], [3.39, 0.68, 21.54], [3.42, 5.94, 22.53], [1.16, 3.09, 22.88], [1.1, 8.31, 23.75], [1.26, 5.58, 24.46], [3.19, 1.37, 24.61], [3.49, 4.06, 25.66], [0.9, 1.37, 26.28], [0.58, 3.98, 48.38], [2.83, 1.71, 47.94], [2.83, 3.97, 45.89], [0.57, 1.71, 45.89], [0.57, 3.97, 45.93], [2.84, 1.71, 43.84], [0.57, 8.5, 43.28], [2.84, 1.71, 40.98], [0.57, 3.97, 40.42], [0.57, 1.71, 38.39], [2.84, 3.97, 38.39], [2.84, 1.71, 38.39], [0.57, 3.97, 36.36], [2.84, 1.71, 35.8], [0.57, 3.97, 33.5], [2.84, 1.71, 32.94], [2.83, 3.98, 30.88], [0.58, 1.71, 30.98], [0.57, 3.97, 30.86], [2.89, 1.7, 29.0], [0.6, 8.56, 28.42], [0.58, 8.5, 48.38], [2.83, 6.23, 47.94], [2.83, 8.5, 45.89], [0.57, 6.23, 45.89], [0.57, 8.5, 45.93], [2.84, 6.24, 43.84], [0.57, 3.97, 43.28], [2.84, 6.24, 40.98], [0.57, 8.5, 40.42], [0.57, 6.24, 38.39], [2.84, 8.5, 38.39], [2.84, 6.24, 38.39], [0.57, 8.5, 36.36], [2.84, 6.24, 35.8], [0.57, 8.5, 33.5], [2.84, 6.24, 32.94], [2.84, 8.5, 30.93], [0.57, 6.23, 30.84], [0.58, 8.49, 30.9], [2.79, 6.29, 28.8], [0.5, 3.77, 28.32]], "largest_force_eV_per_A": 0.029}, "notes_on_the_results": {"warnings": ["The slab of PbCl₂ carries a field. The values are less sure for that.", "The comparison with measurements had no search of the whole zone, and took every spin–orbit shift from r²SCAN, so it doesn't test how the edges of PbCl₂ are found here."], "why_null": "Values of valence_offset_eV, conduction_offset_eV, work_of_separation_J_per_m2, shortest_distance_across_A, interface_dipole_eV, alignment and bonding that aren't known to be sound are left out."}, "run_times": ["structure search with the learned potential PET-MAD and D3 (72 atoms): 125 s on 16 vCPUs (Intel Xeon).", "r²SCAN+rVV10 potentials and edges of a bulk crystal in our DFT code, 2 runs (7 to 12 atoms): 5 to 6 s each on 16 vCPUs (AMD EPYC).", "HSE06 band edges of a bulk crystal in our DFT code, 2 runs (7 to 12 atoms): 6 to 9 s each on 16 vCPUs (AMD EPYC).", "r²SCAN+rVV10 relaxation of a slab in our DFT code, 3 runs (30 to 72 atoms): 24 to 142 s each on 16 vCPUs (AMD EPYC).", "r²SCAN+rVV10 single point of a slab in our DFT code, 3 runs (30 to 72 atoms): 24 to 160 s each on 16 vCPUs (AMD EPYC).", "HSE06 band edges of PbCl₂, at listed points and over the zone, in our DFT code (12 atoms): 16 s on 16 vCPUs (AMD EPYC).", "HSE06 band edges of PbCl₂ over the zone, without and with spin–orbit coupling, each started from r²SCAN, in our DFT code (12 atoms): 79 s on 16 vCPUs (Intel Xeon).", "HSE06 band edges of Ca₄P₂O, at listed points and over the zone, in our DFT code (7 atoms): 11 s on 16 vCPUs (AMD EPYC)."]}